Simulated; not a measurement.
{"material": "I4/m Hf₅Te₄(110) on P2₁/m HfS₃(001)", "family": "metals on semiconductors and insulators", "design": {"substrate": "HfS3", "film": "Hf5Te4", "fit": 1}, "method": "One abrupt interface between two stoichiometric slabs in vacuum, at 0 K, with the film strained to the substrate. Indices are on the axes of each space group's standard setting. Each crystal was relaxed beforehand in r²SCAN+rVV10 in VASP. The learned potential PET-MAD ranked its faces and endings, and with D3 chose the arrangement, and but for magnetic metals and some other magnets set the film's thinning and inner displacements and each slab's far face, which DFT holds as they are. r²SCAN+rVV10 in our DFT code (PAW, 480 eV, dipole correction) relaxed up to 6 Å on each side of the interface, and the same atoms of each slab alone, for up to three pairs of endings. The values are those of the pair with the highest work of separation less the cost of its two cuts, which is the potential's less what the bare slabs gain in DFT. Band edges are those of the unstrained bulk crystals in HSE06, plus any spin–orbit shift from r²SCAN in VASP, lined up by the atoms' potentials in each slab's middle, and followed to the interface along any field there.", "check_against_measurements": {"summary": "The barriers were compared with published measurements on 249 pairs, whatever face was measured and with a pair's two barriers related by its measured gap, and were 0.45 eV off for electrons and 0.53 for holes (root mean square), with the largest misses on wide gaps. Their differences between two substrates under one metal beat predicting none, though for electrons only narrowly without the gaps of over 5 eV, but those between two metals on one substrate didn't: they were 0.44 eV off against 0.38, though 70% of those measured at 0.2 eV or more had the right sign. The works were compared with those of 62 pairs, mostly from liquid drops on ceramics or glass and then raised by 28% (the median by which the solid metals' calculated surface energies exceed their liquids' measured surface tensions), and were 0.76 J/m² too high on average, most of all on nitrides, SiC and diamond, and their differences were worse than predicting none (1.04 against 0.54 J/m²). The dipole is unchecked. Where two metals' barriers were calculated to differ by 0.65 eV or more, the measured difference was typically a third of that, so a ranking of metals is the calculation's, and may not hold in real contacts. The 25 electron barriers that were calculated at 0.6 eV or less, with 1.5 eV or more for holes, were 0.5 eV too low on average. About a fifth of the library was added after this comparison: most of its magnets, ordered alloys and semimetals, every crystal of over 24 atoms, and those with Pr, Nd or a noble gas. Eleven electron barriers with those metals, seven of them Cr's, were then 0.77 eV off, or 0.43 without Cr on BN, which was 2.2 eV too low. Three more were stopped unfinished.", "properties": {"electron barrier": {"bar": "missed, with an error in a change of substrate of 0.63 eV, against a bar of 0.40 and 1.31 for predicting no change", "least_change_taken_as_resolved": "0.65 eV"}, "hole barrier": {"bar": "missed, with an error in a change of substrate of 0.80 eV, against a bar of 0.40 and 1.71 for predicting no change", "least_change_taken_as_resolved": "0.8 eV"}}, "failed": {"a barrier's change between two metals on one substrate": "an error of 0.44 eV, against a bar of 0.40 and 0.38 for predicting no change", "work of separation": "an error in a change of 1.04 J/m², against a bar of 0.45 and 0.54 for predicting no change"}}, "known_limit": "Against measurements of liquid metals on crystals with a gap, this method's works of separation did worse than predicting no change. They are those of ideal, clean faces, and can be many times the measured ones, above all on diamond, SiC and nitrides.", "warnings": ["Nothing tests how far the two crystals would react in time, or whether this interface could be grown. Other faces, endings or oxygen contents can give very different values."], "caution": "Some of these results are doubtful; see the notes after them.", "substrate": {"formula": "HfS3", "space_group": "P2_1/m", "lattice_lengths_A": [5.096, 3.591, 8.996], "face": "(001)", "cells_in_the_ending": 1, "outer_planes_before_relaxing": "S₂, Hf at 1.6 Å, S at 2.5 Å", "on_the_relaxed_bare_face": "each element's outermost atom lies at a depth of 0.0 Å for S and 1.6 Å for Hf", "hse06_gap_eV": 1.94, "r2scan_rvv10_gap_without_spin_orbit_coupling_eV": 1.41, "spin_orbit_coupling_included": true, "bare_ionisation_energy_eV": 6.54, "bare_electron_affinity_eV": 4.6}, "film": {"formula": "Hf5Te4", "space_group": "I4/m", "lattice_lengths_A": [10.664, 10.664, 3.773], "face": "(110)", "cells_in_the_ending": 1, "outer_planes_before_relaxing": "HfTe, Te at 0.8 Å, Hf at 2.1 Å, Hf at 2.5 Å", "on_the_relaxed_bare_face": "each element's outermost atom lies at a depth of 0.0 Å for Te and 0.4 Å for Hf", "note": "The lattice lengths are the unstrained crystal's, and the bare levels the strained film's.", "bare_work_function_eV": 3.54}, "fit": "2 cells of Hf₅Te₄(110) on 3 of HfS₃(001), with [001] along [010], in 54.9 Å² and 108 atoms; the film is strained by +1.4% and −4.8% in the plane and +1.7% along its normal", "values": {"electron_barrier_eV": 0.1, "hole_barrier_eV": 1.84, "work_of_separation_J_per_m2": 1.05, "shortest_distance_across_A": 2.49, "interface_dipole_eV": -1.16}, "standard_errors": {"electron_barrier_eV": 0.2, "hole_barrier_eV": 0.2, "interface_dipole_eV": 0.2}, "definitions": {"electron_barrier_eV": "The substrate's conduction edge less the Fermi level.", "hole_barrier_eV": "The Fermi level less the substrate's valence edge.", "work_of_separation_J_per_m2": "The energy to part the interface into two relaxed slabs, with the film still strained.", "shortest_distance_across_A": "The shortest distance between an atom of the substrate and one of the film.", "interface_dipole_eV": "How far joining raises the film's levels against the substrate's, from where a common vacuum level puts them.", "standard_errors": "Rough allowances for tied endings, a field in a slab, charge in r²SCAN's bands or a semimetal's gap on the k-mesh. They aren't statistical, and leave out the method's own error."}, "search": ["the learned potential PET-MAD, with D3's dispersion, relaxed 32 placings, and has a work of separation of 1.27 J/m² for this one", "HfS₃ ends, before relaxing and in one cell of its face, in S₂, Hf at 1.6 Å, S at 2.5 Å", "Hf₅Te₄ ends, before relaxing and in one cell of its face, in HfTe, Te at 0.8 Å, Hf at 2.1 Å, Hf at 2.5 Å"], "other_endings": [], "bonding": "shortest distance across 2.49 Å (Hf–S, the film's atom first); contacts within 1.17 times their covalent radii and 0.7 Å of both atoms' shortest: Hf–S 9.1 per nm² at 2.49–2.83 Å", "structure": {"cell_A": [[3.591, 0.0, 0.0], [0.0, 15.287, 0.0], [0.0, 0.0, 53.76]], "symbols": "S S Hf S S Hf S S S S Hf S S Hf S S S S Hf S S Hf S S S S Hf S S Hf S S S S Hf S S Hf S S S S Hf S S Hf S S S S Hf S S Hf S S S S Hf S S Hf S S S S Hf S S Hf S S Te Hf Te Hf Hf Hf Te Hf Te Te Hf Te Hf Hf Hf Te Hf Te Te Hf Te Hf Hf Hf Te Hf Te Te Hf Te Hf Hf Hf Te Hf Te", "substrate_atoms": 72, "positions_from_the_learned_potential_A": [[0.9, 4.94, 7.3], [0.89, 1.92, 7.31], [2.69, 0.88, 8.86], [2.69, 3.43, 9.76], [0.9, 0.87, 10.71], [0.9, 3.42, 11.6], [2.69, 2.38, 13.15], [2.69, 4.45, 13.16], [0.9, 1.02, 16.21], [0.9, 3.1, 16.22], [2.69, 2.05, 17.77], [2.69, 4.6, 18.67], [0.9, 2.05, 19.62], [0.9, 4.6, 20.52], [2.69, 3.56, 22.07], [2.69, 0.54, 22.08], [0.9, 2.2, 25.13], [0.9, 4.28, 25.14], [2.69, 3.23, 26.69], [2.86, 0.69, 27.6], [0.87, 3.24, 28.58], [1.14, 0.68, 29.42], [2.55, 4.9, 31.02], [1.51, 2.1, 31.5], [0.9, 10.03, 7.3], [0.89, 7.01, 7.31], [2.69, 5.97, 8.86], [2.69, 8.52, 9.76], [0.9, 5.97, 10.71], [0.9, 8.52, 11.6], [2.69, 7.48, 13.15], [2.69, 9.55, 13.16], [0.9, 6.12, 16.21], [0.9, 8.19, 16.22], [2.69, 7.15, 17.77], [2.69, 9.7, 18.67], [0.9, 7.15, 19.62], [0.9, 9.7, 20.52], [2.69, 8.65, 22.07], [2.69, 5.63, 22.08], [0.9, 7.3, 25.13], [0.9, 9.37, 25.14], [2.69, 8.33, 26.69], [2.61, 5.79, 27.6], [0.86, 8.36, 28.54], [0.78, 5.86, 29.41], [2.52, 9.81, 31.09], [2.5, 7.0, 30.97], [0.9, 15.13, 7.3], [0.89, 12.11, 7.31], [2.69, 11.07, 8.86], [2.69, 13.62, 9.76], [0.9, 11.07, 10.71], [0.9, 13.61, 11.6], [2.69, 12.57, 13.15], [2.69, 14.64, 13.16], [0.9, 11.22, 16.21], [0.9, 13.29, 16.22], [2.69, 12.25, 17.77], [2.69, 14.79, 18.67], [0.9, 12.24, 19.62], [0.9, 14.79, 20.52], [2.69, 13.75, 22.07], [2.69, 10.73, 22.08], [0.9, 12.39, 25.13], [0.9, 14.47, 25.14], [2.69, 13.42, 26.69], [2.67, 10.87, 27.61], [0.94, 13.39, 28.52], [0.86, 10.89, 29.43], [3.05, 14.81, 30.83], [2.71, 11.93, 31.02], [2.02, 9.7, 46.46], [2.02, 15.17, 46.02], [0.22, 13.0, 45.72], [0.23, 10.49, 44.33], [0.22, 0.35, 43.78], [2.02, 13.12, 43.42], [2.02, 10.55, 42.07], [0.22, 8.44, 41.33], [0.23, 13.82, 41.25], [0.23, 9.83, 38.78], [0.23, 15.21, 38.7], [1.97, 13.09, 37.99], [2.05, 10.51, 36.59], [1.94, 0.38, 36.19], [0.11, 13.11, 35.75], [0.32, 10.49, 34.29], [2.2, 8.42, 33.33], [1.77, 14.02, 33.69], [0.22, 2.06, 46.46], [0.22, 7.53, 46.02], [2.02, 5.36, 45.72], [2.02, 2.85, 44.33], [2.02, 7.99, 43.78], [0.22, 5.48, 43.42], [0.23, 2.91, 42.07], [2.02, 0.8, 41.33], [2.02, 6.18, 41.25], [2.02, 2.19, 38.78], [2.02, 7.56, 38.7], [0.27, 5.44, 38.08], [0.22, 2.91, 36.72], [0.29, 8.03, 36.18], [2.1, 5.52, 35.85], [2.0, 2.91, 34.53], [3.4, 0.97, 32.91], [0.37, 6.23, 33.78]], "relaxed_positions_A": [[0.9, 4.94, 7.3], [0.89, 1.92, 7.31], [2.69, 0.88, 8.86], [2.69, 3.43, 9.76], [0.9, 0.87, 10.71], [0.9, 3.42, 11.6], [2.69, 2.38, 13.15], [2.69, 4.45, 13.16], [0.9, 1.02, 16.21], [0.9, 3.1, 16.22], [2.69, 2.05, 17.77], [2.69, 4.6, 18.67], [0.9, 2.05, 19.62], [0.9, 4.6, 20.52], [2.69, 3.56, 22.07], [2.69, 0.54, 22.08], [0.9, 2.2, 25.13], [0.9, 4.28, 25.14], [2.69, 3.23, 26.69], [2.84, 0.69, 27.58], [0.87, 3.24, 28.57], [1.13, 0.67, 29.45], [2.58, 4.86, 31.02], [1.52, 2.08, 31.52], [0.9, 10.03, 7.3], [0.89, 7.01, 7.31], [2.69, 5.97, 8.86], [2.69, 8.52, 9.76], [0.9, 5.97, 10.71], [0.9, 8.52, 11.6], [2.69, 7.48, 13.15], [2.69, 9.55, 13.16], [0.9, 6.12, 16.21], [0.9, 8.19, 16.22], [2.69, 7.15, 17.77], [2.69, 9.7, 18.67], [0.9, 7.15, 19.62], [0.9, 9.7, 20.52], [2.69, 8.65, 22.07], [2.69, 5.63, 22.08], [0.9, 7.3, 25.13], [0.9, 9.37, 25.14], [2.69, 8.33, 26.69], [2.62, 5.79, 27.59], [0.86, 8.36, 28.54], [0.79, 5.85, 29.43], [2.53, 9.83, 31.12], [2.51, 6.99, 30.97], [0.9, 15.13, 7.3], [0.89, 12.11, 7.31], [2.69, 11.07, 8.86], [2.69, 13.62, 9.76], [0.9, 11.07, 10.71], [0.9, 13.61, 11.6], [2.69, 12.57, 13.15], [2.69, 14.64, 13.16], [0.9, 11.22, 16.21], [0.9, 13.29, 16.22], [2.69, 12.25, 17.77], [2.69, 14.79, 18.67], [0.9, 12.24, 19.62], [0.9, 14.79, 20.52], [2.69, 13.75, 22.07], [2.69, 10.73, 22.08], [0.9, 12.39, 25.13], [0.9, 14.47, 25.14], [2.69, 13.42, 26.69], [2.67, 10.87, 27.62], [0.94, 13.4, 28.51], [0.86, 10.9, 29.48], [3.03, 14.82, 30.82], [2.71, 12.0, 31.01], [2.0, 9.7, 46.52], [2.0, 15.17, 46.08], [0.2, 13.0, 45.78], [0.21, 10.49, 44.39], [0.21, 0.35, 43.84], [2.0, 13.12, 43.48], [2.0, 10.55, 42.13], [0.21, 8.44, 41.39], [0.21, 13.82, 41.31], [0.21, 9.83, 38.84], [0.21, 15.21, 38.76], [1.96, 13.09, 38.05], [2.03, 10.52, 36.65], [1.94, 0.39, 36.22], [0.12, 13.14, 35.8], [0.31, 10.5, 34.35], [2.17, 8.43, 33.39], [1.76, 14.05, 33.71], [0.21, 2.06, 46.52], [0.2, 7.53, 46.08], [2.0, 5.36, 45.78], [2.0, 2.85, 44.39], [2.0, 7.99, 43.84], [0.21, 5.48, 43.48], [0.21, 2.91, 42.13], [2.0, 0.8, 41.39], [2.0, 6.18, 41.31], [2.0, 2.19, 38.84], [2.0, 7.56, 38.76], [0.24, 5.43, 38.13], [0.2, 2.89, 36.76], [0.26, 8.04, 36.21], [2.07, 5.5, 35.9], [1.99, 2.9, 34.53], [3.42, 0.97, 32.97], [0.34, 6.25, 33.81]], "largest_force_eV_per_A": 0.023}, "notes_on_the_results": {"warnings": ["The Fermi level has reached r²SCAN's own conduction band, whose carriers hold it back, so the barriers are less sure. The edges are read just behind the relaxed atoms.", "The joined cell has rearranged, moving an atom of S in HfS₃ by 1.3 Å, and another search could end elsewhere.", "The crystals have begun to react or mix, and the values include that. These atoms have lost at least half of their shortest bonds to their own crystal, and are bonded to the other: 2 S of HfS₃ (from S to Hf)."]}, "run_times": ["structure search with the learned potential PET-MAD and D3 (108 atoms): 155 s on 16 vCPUs (AMD EPYC).", "r²SCAN+rVV10 potentials and edges of a bulk crystal in our DFT code (8 atoms): 7 s on 16 vCPUs (Intel Xeon).", "HSE06 band edges of a bulk crystal in our DFT code (8 atoms): 13 s on 16 vCPUs (Intel Xeon).", "r²SCAN+rVV10 relaxation of a slab in our DFT code, 3 runs (36 to 108 atoms): 112 to 901 s each on 16 vCPUs (Intel Xeon).", "r²SCAN+rVV10 single point of a slab in our DFT code, 3 runs (36 to 108 atoms): 94 to 669 s each on 16 vCPUs (Intel Xeon)."]}